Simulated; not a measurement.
{"series": "Core-level shifts of S in In₀.₅Ga₀.₅As, with In and Ga in alternate (001) planes (the real alloy is mostly random)", "what_changes": "its site, its partner and the charge", "about": "These values are gathered from the members' own records, and the series may have further members that aren't given here. A pair of members is compared in the methods that have both. The methods disagree on it if two put it in opposite orders, each by more than any stated margin, and it's otherwise too close to tell if one is within that margin. Signs are counted likewise. A percentage is null where the mean size is within the margin. Agreement between methods doesn't show that they're right.", "quantities": [{"quantity": "its S 2p shift, against the line of S_As(+1) in the same crystal, in eV", "methods_and_checks": ["Each is a ΔSCF shift in VASP, with a whole core hole, on r²SCAN's structure in a cell of 216 sites, and is positive for a higher binding energy. A small v is a vacancy. This method missed its lab check: r²SCAN's shifts of hosts' atoms were a mean 56% off those measured for the same bonds at surfaces, at interfaces and in films, mostly too large at charged defects and too small at neutral ones, and its shifts of guests were 89% off. That of Si–H in silicon had the wrong sign, and no metal's line was checked. In our tests on a few gas molecules, the frozen core of this PAW file for S made S 2p shifts about 6% larger than all-electron ΔSCF's in PySCF. With one k-point, atoms that should be alike beside a deep defect in silicon can differ in their places and shifts, and the most shifted of them is the one given. This host's narrow gap probably gives it the same error."], "members": [{"member": "Be_Ga–S_As(0)", "note": "The S has 1 Be at 2.31 Å, 1 Ga at 2.51 Å and 2 In at 2.64 Å.", "r²SCAN": -0.24, "HSE06": -0.25, "PBEsol": -0.21}, {"member": "S_As–H_i(0)", "note": "The S has 1 Ga at 2.36 Å and 2 In at 2.57 Å.", "r²SCAN": -0.71, "HSE06": -0.72, "PBEsol": -0.67}, {"member": "S_As–Zn_Ga(0)", "note": "The S has 1 Ga at 2.45 Å, 1 Zn at 2.58 Å and 2 In at 2.62 Å.", "r²SCAN": -0.36, "HSE06": -0.37, "PBEsol": -0.33}, {"member": "S_As–v_As(0)", "note": "The S has 2 Ga at 2.41 to 2.42 Å and 1 In at 2.58 Å.", "r²SCAN": -0.64, "HSE06": -0.67, "PBEsol": -0.61}, {"member": "S_As–v_Ga(-2)", "note": "The S has 1 Ga at 2.35 Å and 2 In at 2.56 Å.", "r²SCAN": -1.16, "HSE06": -1.19, "PBEsol": -1.09}, {"member": "S_As–v_In(-2)", "note": "The S has 2 Ga at 2.39 Å and 1 In at 2.58 Å.", "r²SCAN": -1.06, "HSE06": -1.09, "PBEsol": -1.0}], "agreement": {"margin": 0.1, "all methods": {"on_each_member's_sign": {"agree": 6, "disagree": 0}, "on_each_pair's_order": {"agree": 13, "disagree": 0, "too_close_to_tell": 2}}, "HSE06 against r²SCAN": {"on_each_member's_sign": {"agree": 6, "disagree": 0}, "on_each_pair's_order": {"agree": 13, "disagree": 0, "too_close_to_tell": 2}, "mean_difference": -0.02, "mean_absolute_difference_as_percent_of_the_mean_size": 2.9, "mean_absolute_difference_in_changes_between_members_as_percent_of_their_mean_size": 2.7}, "PBEsol against r²SCAN": {"on_each_member's_sign": {"agree": 6, "disagree": 0}, "on_each_pair's_order": {"agree": 13, "disagree": 0, "too_close_to_tell": 2}, "mean_difference": 0.0433, "mean_absolute_difference_as_percent_of_the_mean_size": 6.2, "mean_absolute_difference_in_changes_between_members_as_percent_of_their_mean_size": 4.4}}}]}